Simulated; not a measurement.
{"series": "On amorphous AlF₃, one Al atom takes one CO after another", "what_changes": "their number", "about": "These values are gathered from the members' own records, and the series may have further members that aren't given here. A pair of members is compared in the methods that have both. The methods disagree on it if two put it in opposite orders, each by more than any stated margin, and it's otherwise too close to tell if one is within that margin. Signs are counted likewise. A percentage is null where the mean size is within the margin. Agreement between methods doesn't show that they're right.", "quantities": [{"quantity": "the energy for the atom to leave with its ligands, in eV", "methods_and_checks": ["A model of a step in thermal atomic layer etching. Materials and reagents are varied systematically, so this pair needn't be a known or workable etch. Each value is the energy of its equation's right side less the left, so a large positive one is a very unfavourable step. What isn't in square brackets is a gas. Each gas is the one written molecule, though some would condense or form dimers, as those of Al and Ga do strongly. Plane-wave PAW DFT, with no zero-point terms. Learned potentials proposed the structures, r²SCAN+rVV10 converged them, and any other method is a single point on those. RPBE has no dispersion term, so can put a state that dispersion binds, as it does a large adsorbed molecule, far too high. This sort of step hasn't been checked against measurements on surfaces. With two or more ligands on the atom, one search alone can miss a far lower form. "], "members": [{"member": "1", "note": "[Al with 1 CO] → [vacancy] + AlF₃(CO). By a learned potential, the surface with 1 CO on its Al atom is metastable by about 0.6 eV. Its own record lists a doubt.", "r²SCAN+rVV10": 3.77, "HSE06-D3(BJ)": 3.36, "rev-vdW-DF2": 3.17, "RPBE": 1.89, "ωB97M-V": 3.6}, {"member": "2", "note": "[Al with 2 CO] → [vacancy] + AlF₃(CO)₂. With 2 CO, 1 of the surface's own F has gone to a new site, and that state's energy includes this, on which the methods can differ much. By a learned potential, the surface with 2 CO on its Al atom is metastable by about 1.0 eV. Its own record lists a doubt.", "r²SCAN+rVV10": 3.25, "HSE06-D3(BJ)": 2.78, "rev-vdW-DF2": 2.6, "RPBE": 1.06, "ωB97M-V": 3.11}], "agreement": {"margin": 0.03, "all methods but RPBE": {"on_each_member's_sign": {"agree": 2, "disagree": 0}, "on_each_pair's_order": {"agree": 1, "disagree": 0}}, "all methods": {"on_each_member's_sign": {"agree": 2, "disagree": 0}, "on_each_pair's_order": {"agree": 1, "disagree": 0}}, "HSE06-D3(BJ) against r²SCAN+rVV10": {"on_each_member's_sign": {"agree": 2, "disagree": 0}, "on_each_pair's_order": {"agree": 1, "disagree": 0}, "mean_difference": -0.44, "mean_absolute_difference_as_percent_of_the_mean_size": 12.5, "mean_absolute_difference_in_changes_between_members_as_percent_of_their_mean_size": 11.5}, "rev-vdW-DF2 against r²SCAN+rVV10": {"on_each_member's_sign": {"agree": 2, "disagree": 0}, "on_each_pair's_order": {"agree": 1, "disagree": 0}, "mean_difference": -0.625, "mean_absolute_difference_as_percent_of_the_mean_size": 17.8, "mean_absolute_difference_in_changes_between_members_as_percent_of_their_mean_size": 9.6}, "ωB97M-V against r²SCAN+rVV10": {"on_each_member's_sign": {"agree": 2, "disagree": 0}, "on_each_pair's_order": {"agree": 1, "disagree": 0}, "mean_difference": -0.155, "mean_absolute_difference_as_percent_of_the_mean_size": 4.4, "mean_absolute_difference_in_changes_between_members_as_percent_of_their_mean_size": 5.8}, "RPBE against r²SCAN+rVV10": {"on_each_member's_sign": {"agree": 2, "disagree": 0}, "on_each_pair's_order": {"agree": 1, "disagree": 0}, "mean_difference": -2.04, "mean_absolute_difference_as_percent_of_the_mean_size": 58.0, "mean_absolute_difference_in_changes_between_members_as_percent_of_their_mean_size": 59.6}}}, {"quantity": "the energy of the whole removal from this site, in eV", "methods_and_checks": ["A model of a step in thermal atomic layer etching. Materials and reagents are varied systematically, so this pair needn't be a known or workable etch. Each value is the energy of its equation's right side less the left, so a large positive one is a very unfavourable step. What isn't in square brackets is a gas. Each gas is the one written molecule, though some would condense or form dimers, as those of Al and Ga do strongly. Plane-wave PAW DFT, with no zero-point terms. Learned potentials proposed the structures, r²SCAN+rVV10 converged them, and any other method is a single point on those. RPBE has no dispersion term, so can put a state that dispersion binds, as it does a large adsorbed molecule, far too high. This sort of step hasn't been checked against measurements on surfaces. With two or more ligands on the atom, one search alone can miss a far lower form. "], "members": [{"member": "1", "note": "[surface] + CO → [vacancy] + AlF₃(CO). Its own record lists a doubt.", "r²SCAN+rVV10": 3.65, "HSE06-D3(BJ)": 3.24, "rev-vdW-DF2": 3.04, "RPBE": 1.92, "ωB97M-V": 3.58}, {"member": "2", "note": "[surface] + 2 CO → [vacancy] + AlF₃(CO)₂. Its own record lists a doubt.", "r²SCAN+rVV10": 3.22, "HSE06-D3(BJ)": 2.86, "rev-vdW-DF2": 2.7, "RPBE": 1.72, "ωB97M-V": 3.23}], "agreement": {"margin": 0.03, "all methods but RPBE": {"on_each_member's_sign": {"agree": 2, "disagree": 0}, "on_each_pair's_order": {"agree": 1, "disagree": 0}}, "all methods": {"on_each_member's_sign": {"agree": 2, "disagree": 0}, "on_each_pair's_order": {"agree": 1, "disagree": 0}}, "HSE06-D3(BJ) against r²SCAN+rVV10": {"on_each_member's_sign": {"agree": 2, "disagree": 0}, "on_each_pair's_order": {"agree": 1, "disagree": 0}, "mean_difference": -0.385, "mean_absolute_difference_as_percent_of_the_mean_size": 11.2, "mean_absolute_difference_in_changes_between_members_as_percent_of_their_mean_size": 11.6}, "rev-vdW-DF2 against r²SCAN+rVV10": {"on_each_member's_sign": {"agree": 2, "disagree": 0}, "on_each_pair's_order": {"agree": 1, "disagree": 0}, "mean_difference": -0.565, "mean_absolute_difference_as_percent_of_the_mean_size": 16.4, "mean_absolute_difference_in_changes_between_members_as_percent_of_their_mean_size": 20.9}, "ωB97M-V against r²SCAN+rVV10": {"on_each_member's_sign": {"agree": 2, "disagree": 0}, "on_each_pair's_order": {"agree": 1, "disagree": 0}, "mean_difference": -0.03, "mean_absolute_difference_as_percent_of_the_mean_size": 1.2, "mean_absolute_difference_in_changes_between_members_as_percent_of_their_mean_size": 18.6}, "RPBE against r²SCAN+rVV10": {"on_each_member's_sign": {"agree": 2, "disagree": 0}, "on_each_pair's_order": {"agree": 1, "disagree": 0}, "mean_difference": -1.62, "mean_absolute_difference_as_percent_of_the_mean_size": 47.0, "mean_absolute_difference_in_changes_between_members_as_percent_of_their_mean_size": 53.5}}}]}